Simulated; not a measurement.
{"property": "local vibrational modes of a defect", "host": "zinc-blende InP", "formula": "InP", "defect": "C on a site of P paired with O on a site of P", "symbol": "C_P–O_P", "charge": "0", "space_group_of_the_host": "F-43m", "series": ["Local modes of C on a site of P paired with another defect, in zinc-blende InP", "Local modes of C_P–O_P in zinc-blende InP, by charge", "Local modes of C_P–O_P(0) across hosts"], "method": "Every value is calculated by DFT, and not measured, in the plane-wave PAW program VASP 6.6.1, and is in the meta-GGA r²SCAN unless it's under another method's name. The cell has 64 sites, on the lattice of r²SCAN in our DFT code, with a shifted 2×2×2 k-mesh, a cutoff of 500 eV and the PAW files C_GW_new, In_d, O_GW_new and P_GW. Each run began with a rough one in PBEsol. The form and spin that it starts from were the lowest at this charge in HSE06, in a search of many sites, shapes and spins in our DFT code, on an earlier build, in which this charge is stable for some Fermi levels. That leaves out states whose carrier spreads into the host's bands. Such a search misses a lower form in about 4% of cases. r²SCAN relaxed that start, and moved each light atom (C#2 and O#1) by ±0.02 Å along three axes. The other force constants began as the perfect supercell's in r²SCAN, with guessed springs for new bonds. Those that a local mode needs were then calculated, by further moves along it, until at least 95% of it lay along calculated moves. That analysis is by our own code. To compare methods, r²SCAN, the screened hybrid HSE06 and the GGAs PBEsol and RPBE were each set to relax the defect in a cell of 64 sites with one k-point, and to move it there along the highest of those modes, up to three (only the highest of a degenerate set), allowing for a small change in their shape. All keep that one lattice. Each method's own would change its values. There is no dispersion term, spin–orbit coupling, temperature or zero-point expansion of the lattice.", "lab_check": "For modes of heavier atoms, r²SCAN passed a check against 45 measured lines in semiconductors, with none in an oxide. It found no mode for one. Its harmonic values of the rest were 2.0% off on average and 9% at worst, and its changes between defects in one host were 8% off, with the right sign in 269 of the 270 that were over 3%. HSE06 was about 2% off, and PBEsol and RPBE 3 to 4% too low. Over both H and heavier atoms, 45 isotope shifts were 4.6% off. Most of the measured lines were read in abstracts, reviews and tables, and no mode in a gap of the host's bands was among them.", "known_error": "No larger cell was tried in this host. In silicon, a cell of this size with this k-mesh mostly gave wavenumbers up to 3% lower than one of 216 sites, and another structure for H beside Pt or Ag. Harder PAW files at 950 eV changed 115 defects' modes by 0.5% on average and 7% at most. Moving every atom changed three defects' by at most 0.2%. A mode near a band's edge can count as local in one cell and not in another, and one can be missed if it's weakly localised, above all in a gap, or if it lies mostly on a displaced neighbour. Under 1,000 cm⁻¹ HSE06's values, which come from its forces, are now and then rough. ", "definitions": "A local mode here lies outside the perfect crystal's phonon bands (over 1% above their top, or in a gap and 2.5% clear of them), and has at least 30% of its kinetic energy on the light atoms and their neighbours. The defect's other atoms may have modes of their own, which are given apart, and only where they were calculated and lie over 2% above the bands. The point group is that of the atoms within about 3 Å of the defect, to 0.05 Å. Modes that it makes degenerate are given as one, at their mean, since the cell's shape and its k-points can split them, and can lower the point group too. Wavenumbers are harmonic unless they're called anharmonic, and are for each element's commonest isotope. Whether a mode shows in infrared absorption or Raman scattering isn't calculated. A light atom's force constants and own wavenumbers are with every other atom held, along its three principal axes, and aren't lines of a spectrum. Its quartiles are those of the wavenumbers among which its kinetic energy along that axis is shared once all atoms move. Inside the host's bands these are rough, since they rest mostly on the perfect crystal's force constants, and are no sharp lines. A small v is a vacancy.", "notes": ["In the search r²SCAN preferred a somewhat different structure, so in r²SCAN this one may be metastable."], "structure_in_r²SCAN": {"shape": "One O lies 0.44 Å from a 4-fold site of P, with 3 In at 2.21 to 2.22 Å. One C lies on a 4-fold site of P, with 4 In at 2.17 to 2.27 Å. Those two atoms are 4.61 Å apart.", "point_group": "Cs", "atoms_Å": {"O#1": "0.000 0.000 0.000", "C#2": "3.258 3.258 -0.252", "In#3": "2.151 2.148 -1.758", "In#4": "-1.137 -1.138 -1.517", "In#5": "1.536 -1.124 1.135", "In#6": "-1.126 1.535 1.137", "In#7": "4.516 1.917 1.021", "In#8": "1.915 4.516 1.019", "In#9": "4.569 4.571 -1.553"}, "largest_force_left_eV/Å": 0.009}, "electrons_in_r²SCAN": {"net_spin_μB": 0, "least_gap_within_one_spin_at_the_k_point_eV": 1.47, "energies_of_other_net_spins_above_it_unrelaxed_with_64_sites_and_one_k_point_eV": {"2 μB": 1.51}}, "top_of_the_host's_phonon_bands_in_r²SCAN": "341 cm⁻¹, from the force constants of a perfect cell of 216 sites. Those lack the long-range field of the longest longitudinal optical waves, which may lie higher, or in a gap. Without that field a gap among the optical bands can also close, and a mode in it then isn't listed.", "local_modes": [{"r²SCAN_wavenumber_cm⁻¹": 567, "degeneracy": 1, "lies": "66% above the host's phonon bands", "motion": "It mainly stretches In#3–C#2.", "shares_of_its_kinetic_energy": {"C#2": 0.95, "In#3": 0.03}, "moves_for_a_longest_of_1": {"C#2": "0.28 0.28 0.92", "In#3": "-0.03 -0.03 -0.05"}, "changes_of_bonds_with_those_moves": {"C#2–In#3": 0.98, "C#2–In#7": -0.54, "C#2–In#8": -0.54, "C#2–In#9": 0.21}, "direction_of_C#2's_move": "23° from a ⟨100⟩ direction", "isotopes_in_r²SCAN": [{"change": "¹³C in place of ¹²C at C#2", "wavenumber_cm⁻¹": 545, "shift_cm⁻¹": -21.2}], "by_method_with_64_sites_and_one_k_point_cm⁻¹": {"r²SCAN": 574, "HSE06": 585, "PBEsol": 559, "RPBE": 560}, "methods'_range_as_%_of_their_mean": 4.5}, {"r²SCAN_wavenumber_cm⁻¹": 529, "degeneracy": 1, "lies": "55% above the host's phonon bands", "shares_of_its_kinetic_energy": {"C#2": 0.95}, "moves_for_a_longest_of_1": {"C#2": "-0.70 0.71 0.00"}, "changes_of_bonds_with_those_moves": {"C#2–In#7": 0.87, "C#2–In#8": -0.87}, "direction_of_C#2's_move": "0° from a ⟨110⟩ direction", "isotopes_in_r²SCAN": [{"change": "¹³C in place of ¹²C at C#2", "wavenumber_cm⁻¹": 509, "shift_cm⁻¹": -19.8}], "by_method_with_64_sites_and_one_k_point_cm⁻¹": {"r²SCAN": 527, "HSE06": 535, "PBEsol": 509, "RPBE": 518}, "methods'_range_as_%_of_their_mean": 4.9}, {"r²SCAN_wavenumber_cm⁻¹": 481, "degeneracy": 1, "lies": "41% above the host's phonon bands", "motion": "It mainly stretches In#9–C#2.", "shares_of_its_kinetic_energy": {"C#2": 0.94, "In#9": 0.03}, "moves_for_a_longest_of_1": {"C#2": "-0.65 -0.64 0.40", "In#9": "0.03 0.03 -0.03"}, "changes_of_bonds_with_those_moves": {"C#2–In#3": -0.42, "C#2–In#7": -0.26, "C#2–In#8": -0.27, "C#2–In#9": 1.03}, "direction_of_C#2's_move": "12° from a ⟨111⟩ direction", "isotopes_in_r²SCAN": [{"change": "¹³C in place of ¹²C at C#2", "wavenumber_cm⁻¹": 464, "shift_cm⁻¹": -17.8}], "by_method_with_64_sites_and_one_k_point_cm⁻¹": {"r²SCAN": 477, "HSE06": 489, "PBEsol": 475, "RPBE": 481}, "methods'_range_as_%_of_their_mean": 3.0}, {"r²SCAN_wavenumber_cm⁻¹": 391, "degeneracy": 1, "lies": "14% above the host's phonon bands", "shares_of_its_kinetic_energy": {"O#1": 0.91}, "moves_for_a_longest_of_1": {"O#1": "0.46 0.35 0.82", "C#2": "0.03 0.03 -0.04", "In#4": "-0.02 -0.02 -0.04"}, "changes_of_bonds_with_those_moves": {"O#1–In#4": 1.03, "O#1–In#5": -0.59, "O#1–In#6": -0.45}, "direction_of_O#1's_move": "20° from a ⟨111⟩ direction", "isotopes_in_r²SCAN": [{"change": "¹⁸O in place of ¹⁶O at O#1", "wavenumber_cm⁻¹": 371, "shift_cm⁻¹": -20.0}]}, {"r²SCAN_wavenumber_cm⁻¹": 387, "degeneracy": 1, "lies": "13% above the host's phonon bands", "shares_of_its_kinetic_energy": {"O#1": 0.9}, "moves_for_a_longest_of_1": {"O#1": "0.67 -0.74 -0.06"}, "changes_of_bonds_with_those_moves": {"O#1–In#5": -0.85, "O#1–In#6": 0.93}, "direction_of_O#1's_move": "4° from a ⟨110⟩ direction", "isotopes_in_r²SCAN": [{"change": "¹⁸O in place of ¹⁶O at O#1", "wavenumber_cm⁻¹": 367, "shift_cm⁻¹": -19.6}]}, {"r²SCAN_wavenumber_cm⁻¹": 226, "degeneracy": 1, "lies": "in the gap between the host's phonon bands, from 179 to 295 cm⁻¹", "shares_of_its_kinetic_energy": {"O#1": 0.78, "In#4": 0.05, "In#5": 0.05, "In#6": 0.05}, "moves_for_a_longest_of_1": {"O#1": "0.58 0.58 -0.57", "In#4": "-0.07 -0.07 -0.01", "In#5": "0.01 -0.07 0.06", "In#6": "-0.06 0.01 0.06"}, "changes_of_bonds_with_those_moves": {"O#1–In#4": 0.28, "O#1–In#5": 0.26, "O#1–In#6": 0.26}, "direction_of_O#1's_move": "0° from a ⟨111⟩ direction", "isotopes_in_r²SCAN": [{"change": "¹⁸O in place of ¹⁶O at O#1", "wavenumber_cm⁻¹": 216, "shift_cm⁻¹": -9.9}]}], "light_atoms_in_r²SCAN": [{"atom": "C#2", "neighbours_Å": {"In#3": 2.174, "In#7": 2.237, "In#8": 2.237, "In#9": 2.265}, "principal_axes": [{"axis": "0.27 0.27 0.92", "force_constant_eV/Å²": 13.5, "own_wavenumber_cm⁻¹": 553, "quartiles_cm⁻¹": [570, 570, 570]}, {"axis": "-0.70 0.71 0.00", "force_constant_eV/Å²": 11.8, "own_wavenumber_cm⁻¹": 517, "quartiles_cm⁻¹": [530, 530, 530]}, {"axis": "0.66 0.65 -0.38", "force_constant_eV/Å²": 9.72, "own_wavenumber_cm⁻¹": 469, "quartiles_cm⁻¹": [480, 480, 480]}]}, {"atom": "O#1", "neighbours_Å": {"In#4": 2.211, "In#5": 2.216, "In#6": 2.217}, "principal_axes": [{"axis": "0.45 0.35 0.82", "force_constant_eV/Å²": 8.44, "own_wavenumber_cm⁻¹": 379, "quartiles_cm⁻¹": [390, 390, 390]}, {"axis": "0.68 -0.73 -0.06", "force_constant_eV/Å²": 8.27, "own_wavenumber_cm⁻¹": 375, "quartiles_cm⁻¹": [390, 390, 390]}, {"axis": "0.58 0.58 -0.57", "force_constant_eV/Å²": 2.75, "own_wavenumber_cm⁻¹": 216, "quartiles_cm⁻¹": [230, 230, 230]}]}], "bonds_by_method_with_64_sites_and_one_k_point_Å": {"mean from C#2 to In#3, In#7 and In#8": {"r²SCAN": 2.216, "HSE06": 2.211, "PBEsol": 2.212, "RPBE": 2.219}, "mean from O#1 to In#4, In#5 and In#6": {"r²SCAN": 2.214, "HSE06": 2.207, "PBEsol": 2.212, "RPBE": 2.243}}, "host_crystal": {"primitive_cell_Å": ["2.9534 -2.9534 0.0000", "-2.9534 0.0000 -2.9533", "2.9534 2.9534 0.0000"], "supercell_matrices": {"64 sites": [[-2, -4, -2], [-2, 0, 2], [-2, 0, -2]]}}, "run_times": ["r²SCAN relaxation, force constants and local modes, in VASP, in the small cell, on a 2×2×2 k-mesh (64 atoms): 14,074 s on 32 vCPUs (AMD EPYC).", "r²SCAN relaxation and displacements, in VASP, in the small cell (64 atoms): 1,353 s on 16 vCPUs (Intel Xeon).", "HSE06 relaxation and displacements, in VASP, in the small cell (64 atoms): 2,351 s on 32 vCPUs (AMD EPYC).", "PBEsol relaxation and displacements, in VASP, in the small cell (64 atoms): 546 s on 16 vCPUs (Intel Xeon).", "RPBE relaxation and displacements, in VASP, in the small cell (64 atoms): 810 s on 16 vCPUs (AMD EPYC).", "r²SCAN single point at another spin, in VASP, in the small cell (64 atoms): 234 s on 16 vCPUs (AMD EPYC)."]}